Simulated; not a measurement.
{"series": "Pairs of Sc on a site of Al with a defect on a site of N in wurtzite AlN, at the charge +1", "what_changes": "the partner", "about": "These values are gathered from the members' own records, and the series may have further members that aren't given here. A pair of members is compared in the methods that have both. The methods disagree on it if two put it in opposite orders, each by more than any stated margin, and it's otherwise too close to tell if one is within that margin. Signs are counted likewise. A percentage is null where the mean size is within the margin. Agreement between methods doesn't show that they're right.", "quantities": [{"quantity": "the relaxation volume with the Fermi level tied to the conduction band's edge, in Å³", "methods_and_checks": ["Plane-wave PAW DFT, from supercells' stresses, with each method on its own lattice. Against measurements, and as a share of their mean size, HSE06 missed the volumes of 12 dopants in Si, Ge, GaAs and diamond by 20% on average, the pressure shifts of 16 levels in Si, Ge, GaAs and InP by 19%, and the traceless dipoles of 6 defects in Si and diamond by 26%, with every clear sign right. Most of those levels' shifts are largely the band's own. No other host was checked, and so no oxide or nitride."], "members": [{"member": "O on a site of N", "HSE06": 12.5, "DD-r²SCAN": 12.5, "r²SCAN": 12.4}, {"member": "S on a site of N", "HSE06": 25.6, "DD-r²SCAN": 25.7, "r²SCAN": 25.7}, {"member": "a vacancy of N", "HSE06": 11.5, "DD-r²SCAN": 11.6, "r²SCAN": 11.4}], "agreement": {"margin": 0.7, "all methods": {"on_each_member's_sign": {"agree": 3, "disagree": 0}, "on_each_pair's_order": {"agree": 3, "disagree": 0}}, "DD-r²SCAN against HSE06": {"on_each_member's_sign": {"agree": 3, "disagree": 0}, "on_each_pair's_order": {"agree": 3, "disagree": 0}, "mean_difference": 0.0667, "mean_absolute_difference_as_percent_of_the_mean_size": 0.4, "mean_absolute_difference_in_changes_between_members_as_percent_of_their_mean_size": 0.7}, "r²SCAN against HSE06": {"on_each_member's_sign": {"agree": 3, "disagree": 0}, "on_each_pair's_order": {"agree": 3, "disagree": 0}, "mean_difference": -0.0333, "mean_absolute_difference_as_percent_of_the_mean_size": 0.6, "mean_absolute_difference_in_changes_between_members_as_percent_of_their_mean_size": 1.4}}}]}